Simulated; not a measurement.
{"material": "P-3m1 Er₂O₂Se(0001) on P4mm PbTiO₃(100)", "family": "junctions of semiconductors and insulators", "design": {"substrate": "PbTiO3", "film": "Er2O2Se", "fit": 1}, "method": "One abrupt interface between two stoichiometric slabs in vacuum, at 0 K, with the film strained to the substrate. Indices are on the axes of each space group's standard setting. Each crystal was relaxed beforehand in r²SCAN+rVV10 in VASP. The learned potential PET-MAD ranked its faces and endings, and with D3 chose the arrangement, and but for magnetic metals and some other magnets set the film's thinning and inner displacements and each slab's far face, which DFT holds as they are. r²SCAN+rVV10 in our DFT code (PAW, 480 eV, dipole correction) relaxed up to 6 Å on each side of the interface, and the same atoms of each slab alone, for up to three pairs of endings. The values are those of the pair with the highest work of separation less the cost of its two cuts, which is the potential's less what the bare slabs gain in DFT. Band edges are those of the unstrained bulk crystals in HSE06, plus any spin–orbit shift from r²SCAN in VASP, lined up by the atoms' potentials in each slab's middle, and followed to the interface along any field there.", "check_against_measurements": {"summary": "The valence offsets were compared with published measurements on 103 pairs, whatever face was measured, and the conduction offsets on 40, many of them derived from measured gaps. They were 0.91 and 0.93 eV off (root mean square). Half of the valence offsets were within 0.38 eV, but 19 missed by over 1 eV, and the worst by 3.9 eV. Sorted afterwards, those with a face that is said to be made neutral by a partly filled plane, or with a warning of a field, did no better than predicting no change, and those with a gap of over 6 eV were about 1.2 eV off. The work and the dipole are unchecked. About a fifth of the library was added after this comparison: most of its magnets, ordered alloys and semimetals, every crystal of over 24 atoms, and those with Pr, Nd or a noble gas.", "properties": {"valence offset": {"bar": "missed, with a mean error in a change of 0.92 eV, against a bar of 0.35 and 1.76 for predicting no change", "least_change_taken_as_resolved": "0.95 eV"}, "conduction offset": {"bar": "missed, with a mean error in a change of 0.70 eV, against a bar of 0.35 and 1.42 for predicting no change", "least_change_taken_as_resolved": "0.95 eV"}}}, "known_limit": "Where our DFT code holds a lanthanide's 4f shell in the core, it uses pslibrary's PAW files with an added f projector. That projector was set by agreement with VASP, so a repeat in VASP isn't wholly independent.", "warnings": ["The 4f electrons of Er are held in the core, as for a trivalent atom, by pslibrary's PAW files with an added f projector that was set by agreement with VASP.", "Nothing tests how far the two crystals would react in time, or whether this interface could be grown. Other faces, endings or oxygen contents can give very different values."], "caution": "Some of these results are doubtful; see the notes after them.", "substrate": {"formula": "PbTiO3", "space_group": "P4mm", "lattice_lengths_A": [3.895, 3.895, 4.133], "face": "(100)", "cells_in_the_ending": 1, "outer_planes_before_relaxing": "TiO₂, PbO at 1.9 Å", "on_the_relaxed_bare_face": "each element's outermost atom lies at a depth of 0.0 Å for O, 0.2 Å for Ti and 1.8 Å for Pb", "hse06_gap_eV": 2.86, "r2scan_rvv10_gap_without_spin_orbit_coupling_eV": 2.0, "spin_orbit_coupling_included": true, "bare_ionisation_energy_eV": 6.13, "bare_electron_affinity_eV": 3.27}, "film": {"formula": "Er2O2Se", "space_group": "P-3m1", "lattice_lengths_A": [3.767, 3.767, 6.712], "face": "(0001)", "cells_in_the_ending": 1, "outer_planes_before_relaxing": "O, Er at 0.6 Å, Se at 2.5 Å", "on_the_relaxed_bare_face": "each element's outermost atom lies at a depth of 0.0 Å for O, 0.6 Å for Er and 2.5 Å for Se", "note": "The lattice lengths are the unstrained crystal's, and the bare levels the strained film's.", "hse06_gap_eV": 2.97, "r2scan_rvv10_gap_without_spin_orbit_coupling_eV": 2.5, "spin_orbit_coupling_included": true, "bare_ionisation_energy_eV": 4.86, "bare_electron_affinity_eV": 1.88}, "fit": "4 cells of Er₂O₂Se(0001) on 3 of PbTiO₃(100), with [11-20] along [010], in 48.3 Å² and 135 atoms; the film is strained by +3.4% and −5.0% in the plane and +0.9% along its normal", "values": {"valence_offset_eV": 1.45, "conduction_offset_eV": 1.57, "work_of_separation_J_per_m2": 1.34, "shortest_distance_across_A": 1.97, "interface_dipole_eV": 0.18, "alignment": "staggered (type II), with the lower conduction edge in PbTiO₃ and the higher valence edge in Er₂O₂Se"}, "standard_errors": {}, "definitions": {"valence_offset_eV": "The film's valence edge less the substrate's.", "conduction_offset_eV": "The film's conduction edge less the substrate's.", "work_of_separation_J_per_m2": "The energy to part the interface into two relaxed slabs, with the film still strained.", "shortest_distance_across_A": "The shortest distance between an atom of the substrate and one of the film.", "interface_dipole_eV": "How far joining raises the film's levels against the substrate's, from where a common vacuum level puts them."}, "search": ["the learned potential PET-MAD, with D3's dispersion, relaxed 32 placings of 2 pairs of endings, and has a work of separation of 1.35 J/m² for this one", "PbTiO₃ ends, before relaxing and in one cell of its face, in TiO₂, PbO at 1.9 Å", "Er₂O₂Se ends, before relaxing and in one cell of its face, in O, Er at 0.6 Å, Se at 2.5 Å", "the potential has no spin, and was given Y in place of Er"], "other_endings": ["in the same DFT with PbTiO₃ ending in PbO, TiO₂ at 1.9 Å, which ranks 0.82 J/m² behind: valence offset +1.02 eV, conduction offset +1.14 eV, dipole +0.75 eV and work of separation 0.52 J/m², with a bare ionisation energy of 5.13 eV for PbTiO₃ and Er–O nearest across (its joined cell's furthest atom, of Er, moved 0.45 Å)"], "bonding": "shortest distance across 1.97 Å (O–Ti, the film's atom first); contacts within 1.17 times their covalent radii and 0.7 Å of both atoms' shortest: O–Ti 4.1 per nm² at 1.97–2.04 Å, Er–O 8.3 per nm² at 2.30–2.97 Å", "structure": {"cell_A": [[3.895, 0.0, 0.0], [0.0, 12.399, 0.0], [0.0, 0.0, 51.84]], "symbols": "Pb O Ti O O Pb O Ti O O Pb O Ti O O Pb O Ti O O Pb O Ti O O Pb O Ti O O Pb O Ti O O Pb O Ti O O Pb O Ti O O Pb O Ti O O Pb O Ti O O Pb O Ti O O Pb O Ti O O Pb O Ti O O Pb O Ti O O O Er Se Er O O Er Se Er O O Er Se Er O O Er Se Er O O Er Se Er O O Er Se Er O O Er Se Er O O Er Se Er O O Er Se Er O O Er Se Er O O Er Se Er O O Er Se Er O", "substrate_atoms": 75, "positions_from_the_learned_potential_A": [[0.01, 12.23, 6.56], [1.95, 2.58, 6.55], [1.95, 2.21, 8.4], [1.94, 0.44, 8.41], [3.89, 2.58, 8.43], [0.01, 12.38, 10.43], [1.94, 2.56, 10.41], [1.95, 2.23, 12.34], [1.95, 0.44, 12.34], [0.0, 2.54, 12.34], [0.0, 0.02, 14.29], [1.95, 2.54, 14.29], [1.95, 2.23, 16.23], [1.95, 0.44, 16.23], [0.0, 2.54, 16.23], [0.0, 0.02, 18.18], [1.95, 2.54, 18.18], [1.94, 2.12, 20.21], [1.95, 0.36, 20.15], [0.0, 2.47, 20.11], [3.89, 12.3, 23.45], [1.96, 2.46, 22.17], [1.87, 2.64, 24.18], [1.98, 0.81, 24.6], [0.03, 2.74, 24.23], [0.01, 3.96, 6.56], [1.95, 6.71, 6.55], [1.95, 6.35, 8.4], [1.94, 4.57, 8.41], [3.89, 6.71, 8.43], [0.01, 4.12, 10.43], [1.94, 6.69, 10.41], [1.95, 6.36, 12.34], [1.95, 4.58, 12.34], [0.0, 6.68, 12.34], [0.0, 4.15, 14.29], [1.95, 6.68, 14.29], [1.95, 6.36, 16.23], [1.95, 4.58, 16.23], [0.0, 6.68, 16.23], [0.0, 4.15, 18.18], [1.95, 6.68, 18.18], [1.94, 6.31, 20.04], [1.95, 4.56, 20.14], [0.0, 6.71, 20.04], [3.84, 4.09, 22.08], [1.97, 6.86, 21.86], [1.79, 6.35, 23.62], [1.98, 4.59, 23.9], [0.01, 6.48, 23.51], [0.01, 8.09, 6.56], [1.95, 10.85, 6.55], [1.95, 10.48, 8.4], [1.94, 8.7, 8.41], [3.89, 10.84, 8.43], [0.01, 8.25, 10.43], [1.94, 10.82, 10.41], [1.95, 10.5, 12.34], [1.95, 8.71, 12.34], [0.0, 10.81, 12.34], [0.0, 8.28, 14.29], [1.95, 10.81, 14.29], [1.95, 10.5, 16.23], [1.95, 8.71, 16.23], [0.0, 10.81, 16.23], [0.0, 8.28, 18.18], [1.95, 10.81, 18.18], [1.93, 10.65, 20.06], [1.96, 8.86, 20.14], [0.01, 10.81, 20.24], [3.86, 8.43, 21.83], [1.99, 10.39, 22.88], [1.98, 9.73, 24.56], [2.0, 7.93, 24.68], [0.04, 10.24, 24.82], [1.99, 7.29, 45.29], [0.04, 6.3, 44.69], [1.99, 5.27, 42.67], [1.99, 7.33, 40.66], [0.04, 6.36, 40.06], [1.99, 7.28, 38.38], [0.04, 6.31, 37.81], [1.99, 5.27, 35.83], [1.99, 7.33, 33.85], [0.04, 6.36, 33.28], [1.99, 7.28, 31.6], [0.04, 6.3, 30.99], [1.99, 5.23, 28.9], [2.01, 7.35, 26.96], [0.07, 6.32, 26.44], [0.04, 10.39, 45.29], [1.99, 9.4, 44.69], [0.04, 8.37, 42.67], [0.04, 10.43, 40.66], [1.99, 9.46, 40.06], [0.04, 10.38, 38.38], [1.99, 9.41, 37.81], [0.04, 8.37, 35.83], [0.04, 10.43, 33.85], [1.99, 9.46, 33.28], [0.04, 10.38, 31.6], [1.99, 9.41, 31.01], [0.05, 8.35, 29.0], [0.04, 10.52, 27.17], [1.99, 9.65, 26.56], [1.99, 1.09, 45.29], [0.04, 0.11, 44.69], [1.99, 11.46, 42.67], [1.99, 1.13, 40.66], [0.04, 0.16, 40.06], [1.99, 1.08, 38.38], [0.04, 0.11, 37.81], [1.99, 11.47, 35.83], [1.99, 1.13, 33.85], [0.04, 0.16, 33.28], [1.99, 1.08, 31.6], [0.04, 0.13, 31.01], [1.99, 11.52, 29.1], [1.99, 1.06, 26.96], [0.04, 0.15, 26.55], [0.04, 4.19, 45.29], [1.99, 3.2, 44.69], [0.04, 2.17, 42.67], [0.04, 4.23, 40.66], [1.99, 3.26, 40.06], [0.04, 4.18, 38.38], [1.99, 3.21, 37.81], [0.04, 2.17, 35.83], [0.04, 4.23, 33.85], [1.99, 3.26, 33.28], [0.04, 4.18, 31.6], [1.99, 3.21, 30.98], [0.04, 2.22, 28.95], [0.03, 4.21, 26.79], [1.97, 3.16, 26.18]], "relaxed_positions_A": [[0.01, 12.23, 6.56], [1.95, 2.58, 6.55], [1.95, 2.21, 8.4], [1.94, 0.44, 8.41], [3.89, 2.58, 8.43], [0.01, 12.38, 10.43], [1.94, 2.56, 10.41], [1.95, 2.23, 12.34], [1.95, 0.44, 12.34], [0.0, 2.54, 12.34], [0.0, 0.02, 14.29], [1.95, 2.54, 14.29], [1.95, 2.23, 16.23], [1.95, 0.44, 16.23], [0.0, 2.54, 16.23], [0.0, 0.02, 18.18], [1.95, 2.54, 18.18], [1.94, 2.12, 20.23], [1.96, 0.35, 20.13], [0.0, 2.47, 20.11], [3.9, 12.31, 23.51], [1.96, 2.45, 22.16], [1.88, 2.65, 24.2], [1.98, 0.81, 24.62], [0.03, 2.72, 24.22], [0.01, 3.96, 6.56], [1.95, 6.71, 6.55], [1.95, 6.35, 8.4], [1.94, 4.57, 8.41], [3.89, 6.71, 8.43], [0.01, 4.12, 10.43], [1.94, 6.69, 10.41], [1.95, 6.36, 12.34], [1.95, 4.58, 12.34], [0.0, 6.68, 12.34], [0.0, 4.15, 14.29], [1.95, 6.68, 14.29], [1.95, 6.36, 16.23], [1.95, 4.58, 16.23], [0.0, 6.68, 16.23], [0.0, 4.15, 18.18], [1.95, 6.68, 18.18], [1.94, 6.32, 20.06], [1.95, 4.56, 20.16], [0.0, 6.71, 20.04], [3.85, 4.09, 22.06], [1.96, 6.88, 21.86], [1.79, 6.35, 23.62], [1.99, 4.58, 23.88], [0.0, 6.47, 23.5], [0.01, 8.09, 6.56], [1.95, 10.85, 6.55], [1.95, 10.48, 8.4], [1.94, 8.7, 8.41], [3.89, 10.84, 8.43], [0.01, 8.25, 10.43], [1.94, 10.82, 10.41], [1.95, 10.5, 12.34], [1.95, 8.71, 12.34], [0.0, 10.81, 12.34], [0.0, 8.28, 14.29], [1.95, 10.81, 14.29], [1.95, 10.5, 16.23], [1.95, 8.71, 16.23], [0.0, 10.81, 16.23], [0.0, 8.28, 18.18], [1.95, 10.81, 18.18], [1.92, 10.65, 20.06], [1.96, 8.86, 20.12], [0.01, 10.8, 20.25], [3.86, 8.47, 21.84], [1.99, 10.31, 22.88], [1.98, 9.68, 24.58], [2.0, 7.89, 24.72], [0.04, 10.2, 24.83], [2.0, 7.28, 45.14], [0.05, 6.29, 44.55], [2.0, 5.25, 42.53], [1.99, 7.32, 40.51], [0.05, 6.35, 39.91], [2.0, 7.27, 38.23], [0.05, 6.3, 37.66], [1.99, 5.26, 35.68], [2.0, 7.32, 33.71], [0.05, 6.35, 33.14], [2.0, 7.27, 31.46], [0.05, 6.28, 30.88], [2.0, 5.21, 28.85], [2.01, 7.32, 26.95], [0.08, 6.28, 26.43], [0.05, 10.38, 45.14], [2.0, 9.39, 44.55], [0.05, 8.35, 42.53], [0.04, 10.42, 40.51], [1.99, 9.45, 39.91], [0.05, 10.37, 38.23], [2.0, 9.4, 37.66], [0.05, 8.36, 35.68], [0.05, 10.42, 33.71], [1.99, 9.45, 33.14], [0.05, 10.37, 31.46], [2.0, 9.39, 30.9], [0.05, 8.33, 28.93], [0.04, 10.51, 27.13], [1.99, 9.63, 26.55], [2.0, 1.08, 45.14], [0.05, 0.09, 44.55], [2.0, 11.45, 42.53], [1.99, 1.12, 40.51], [0.05, 0.15, 39.91], [2.0, 1.07, 38.23], [0.05, 0.1, 37.66], [1.99, 11.46, 35.68], [2.0, 1.12, 33.71], [0.05, 0.15, 33.14], [2.0, 1.07, 31.46], [0.05, 0.11, 30.9], [1.99, 11.5, 29.02], [1.99, 1.04, 26.92], [0.04, 0.12, 26.5], [0.05, 4.18, 45.14], [2.0, 3.19, 44.55], [0.05, 2.15, 42.53], [0.04, 4.22, 40.51], [1.99, 3.25, 39.91], [0.05, 4.17, 38.23], [2.0, 3.2, 37.66], [0.05, 2.16, 35.68], [0.05, 4.22, 33.71], [1.99, 3.25, 33.14], [0.05, 4.17, 31.46], [2.0, 3.19, 30.88], [0.04, 2.19, 28.88], [0.03, 4.19, 26.79], [1.97, 3.14, 26.18]], "largest_force_eV_per_A": 0.034}, "notes_on_the_results": {"warnings": ["The joined cell has rearranged, moving an atom of Pb in PbTiO₃ by 1.4 Å, and another search could end elsewhere."]}, "run_times": ["structure search with the learned potential PET-MAD and D3 (135 atoms): 257 s on 16 vCPUs (Intel Xeon).", "r²SCAN+rVV10 potentials and edges of a bulk crystal in our DFT code, 2 runs (5 atoms): 4 s each on 16 vCPUs (AMD EPYC).", "HSE06 band edges of a bulk crystal in our DFT code (5 atoms): 10 s on 16 vCPUs (AMD EPYC).", "HSE06 band edges of a bulk crystal in our DFT code (5 atoms): 28 s on 16 vCPUs (AMD EPYC).", "r²SCAN+rVV10 relaxation of a slab in our DFT code, 5 runs (60 to 135 atoms): 33 to 354 s each on 16 vCPUs (AMD EPYC, Intel Xeon).", "r²SCAN+rVV10 single point of a slab in our DFT code, 5 runs (60 to 135 atoms): 19 to 293 s each on 16 vCPUs (AMD EPYC, Intel Xeon)."]}